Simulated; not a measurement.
{"material": "Pmmn RuB₂(001) on P2₁/c ZrO₂(110)", "family": "metals on semiconductors and insulators", "design": {"substrate": "ZrO2", "film": "RuB2", "fit": 1}, "method": "One abrupt interface between two stoichiometric slabs in vacuum, at 0 K, with the film strained to the substrate. Indices are on the axes of each space group's standard setting. Each crystal was relaxed beforehand in r²SCAN+rVV10 in VASP. The learned potential PET-MAD ranked its faces and endings, and with D3 chose the arrangement, and but for magnetic metals and some other magnets set the film's thinning and inner displacements and each slab's far face, which DFT holds as they are. r²SCAN+rVV10 in our DFT code (PAW, 480 eV, dipole correction) relaxed up to 6 Å on each side of the interface, and the same atoms of each slab alone, for up to three pairs of endings. The values are those of the pair with the highest work of separation less the cost of its two cuts, which is the potential's less what the bare slabs gain in DFT. Band edges are those of the unstrained bulk crystals in HSE06, plus any spin–orbit shift from r²SCAN in VASP, lined up by the atoms' potentials in each slab's middle, and followed to the interface along any field there.", "check_against_measurements": {"summary": "The barriers were compared with published measurements on 249 pairs, whatever face was measured and with a pair's two barriers related by its measured gap, and were 0.45 eV off for electrons and 0.53 for holes (root mean square), with the largest misses on wide gaps. Their differences between two substrates under one metal beat predicting none, though for electrons only narrowly without the gaps of over 5 eV, but those between two metals on one substrate didn't: they were 0.44 eV off against 0.38, though 70% of those measured at 0.2 eV or more had the right sign. The works were compared with those of 62 pairs, mostly from liquid drops on ceramics or glass and then raised by 28% (the median by which the solid metals' calculated surface energies exceed their liquids' measured surface tensions), and were 0.76 J/m² too high on average, most of all on nitrides, SiC and diamond, and their differences were worse than predicting none (1.04 against 0.54 J/m²). The dipole is unchecked. Where two metals' barriers were calculated to differ by 0.65 eV or more, the measured difference was typically a third of that, so a ranking of metals is the calculation's, and may not hold in real contacts. The 25 electron barriers that were calculated at 0.6 eV or less, with 1.5 eV or more for holes, were 0.5 eV too low on average. About a fifth of the library was added after this comparison: most of its magnets, ordered alloys and semimetals, every crystal of over 24 atoms, and those with Pr, Nd or a noble gas. Eleven electron barriers with those metals, seven of them Cr's, were then 0.77 eV off, or 0.43 without Cr on BN, which was 2.2 eV too low. Three more were stopped unfinished.", "properties": {"electron barrier": {"bar": "missed, with an error in a change of substrate of 0.63 eV, against a bar of 0.40 and 1.31 for predicting no change", "least_change_taken_as_resolved": "0.65 eV"}, "hole barrier": {"bar": "missed, with an error in a change of substrate of 0.80 eV, against a bar of 0.40 and 1.71 for predicting no change", "least_change_taken_as_resolved": "0.8 eV"}}, "failed": {"a barrier's change between two metals on one substrate": "an error of 0.44 eV, against a bar of 0.40 and 0.38 for predicting no change", "work of separation": "an error in a change of 1.04 J/m², against a bar of 0.45 and 0.54 for predicting no change"}}, "known_limit": "Against measurements of liquid metals on crystals with a gap, this method's works of separation did worse than predicting no change. They are those of ideal, clean faces, and can be many times the measured ones, above all on diamond, SiC and nitrides.", "warnings": ["Nothing tests how far the two crystals would react in time, or whether this interface could be grown. Other faces, endings or oxygen contents can give very different values."], "substrate": {"formula": "ZrO2", "space_group": "P2_1/c", "lattice_lengths_A": [5.141, 5.22, 5.318], "face": "(110)", "cells_in_the_ending": 1, "outer_planes_before_relaxing": "ZrO₃, Zr at 0.5 Å, O at 0.8 Å, O at 1.5 Å", "on_the_relaxed_bare_face": "each element's outermost atom lies at a depth of 0.0 Å for O and 0.4 Å for Zr", "hse06_gap_eV": 5.2, "r2scan_rvv10_gap_without_spin_orbit_coupling_eV": 4.13, "spin_orbit_coupling_included": true, "bare_ionisation_energy_eV": 6.92, "bare_electron_affinity_eV": 1.71}, "film": {"formula": "RuB2", "space_group": "Pmmn", "lattice_lengths_A": [2.861, 4.645, 4.038], "face": "(001)", "cells_in_the_ending": 1, "outer_planes_before_relaxing": "Ru, B₂ at 0.8 Å, B₂ at 2.0 Å, Ru at 2.8 Å", "on_the_relaxed_bare_face": "each element's outermost atom lies at a depth of 0.0 Å for Ru and 0.7 Å for B", "note": "The lattice lengths are the unstrained crystal's, and the bare levels the strained film's.", "bare_work_function_eV": 3.47}, "fit": "3 cells of RuB₂(001) on 1 of ZrO₂(110), with [110] along [001], in 38.7 Å² and 114 atoms; the film is strained by −0.2% and −2.7% in the plane and +0.8% along its normal", "values": {"electron_barrier_eV": 1.89, "hole_barrier_eV": 3.32, "work_of_separation_J_per_m2": 2.05, "shortest_distance_across_A": 2.05, "interface_dipole_eV": -0.13}, "standard_errors": {}, "definitions": {"electron_barrier_eV": "The substrate's conduction edge less the Fermi level.", "hole_barrier_eV": "The Fermi level less the substrate's valence edge.", "work_of_separation_J_per_m2": "The energy to part the interface into two relaxed slabs, with the film still strained.", "shortest_distance_across_A": "The shortest distance between an atom of the substrate and one of the film.", "interface_dipole_eV": "How far joining raises the film's levels against the substrate's, from where a common vacuum level puts them."}, "search": ["the learned potential PET-MAD, with D3's dispersion, relaxed 32 placings, and has a work of separation of 2.29 J/m² for this one", "ZrO₂ ends, before relaxing and in one cell of its face, in ZrO₃, Zr at 0.5 Å, O at 0.8 Å, O at 1.5 Å", "RuB₂ ends, before relaxing and in one cell of its face, in Ru, B₂ at 0.8 Å, B₂ at 2.0 Å, Ru at 2.8 Å"], "other_endings": [], "bonding": "shortest distance across 2.05 Å (Ru–O, the film's atom first); contacts within 1.17 times their covalent radii and 0.7 Å of both atoms' shortest: Ru–O 10.3 per nm² at 2.05–2.26 Å, B–Zr 7.7 per nm² at 2.65–3.00 Å, Ru–Zr 5.2 per nm² at 2.82–2.89 Å", "structure": {"cell_A": [[5.318, 0.0, 0.0], [-0.831, 7.28, 0.0], [0.0, 0.0, 43.2]], "symbols": "O O O Zr Zr O O Zr Zr O O O O O O Zr Zr O O Zr Zr O O O O O O Zr Zr O O Zr Zr O O O O O O Zr Zr O O Zr Zr O O O O O O Zr Zr O O Zr Zr O O O Ru B B B B Ru Ru B B B B Ru Ru B B B B Ru Ru B B B B Ru Ru B B B B Ru Ru B B B B Ru Ru B B B B Ru Ru B B B B Ru Ru B B B B Ru", "substrate_atoms": 60, "positions_from_the_learned_potential_A": [[2.78, 4.17, 7.03], [0.26, 4.27, 7.09], [3.08, 7.17, 7.16], [1.43, 2.59, 7.4], [1.54, 5.93, 7.53], [1.3, 0.49, 7.37], [-0.24, 2.27, 8.53], [4.1, 4.09, 8.66], [4.94, 0.22, 8.81], [2.44, 2.71, 9.06], [0.06, 5.82, 9.12], [2.69, 5.72, 9.24], [3.74, 0.65, 10.59], [1.09, 0.74, 10.67], [4.1, 3.64, 10.76], [1.44, 6.25, 10.9], [2.37, 2.4, 11.1], [1.44, 4.22, 11.34], [-0.31, 5.97, 12.07], [4.96, 0.51, 12.38], [-0.3, 3.96, 12.57], [2.35, 6.59, 12.68], [0.93, 2.19, 12.79], [3.59, 2.24, 12.84], [3.73, 4.42, 14.23], [1.07, 4.47, 14.28], [4.96, 0.07, 14.39], [2.3, 2.69, 14.5], [2.35, 6.15, 14.69], [2.3, 0.69, 15.0], [0.53, 2.43, 15.71], [-0.36, 4.26, 16.02], [0.53, 0.43, 16.21], [3.18, 3.06, 16.32], [0.93, 5.93, 16.42], [3.59, 5.98, 16.48], [4.56, 0.88, 17.87], [1.9, 0.94, 17.92], [-0.36, 3.81, 18.03], [2.3, 6.44, 18.14], [3.19, 2.61, 18.33], [2.3, 4.44, 18.64], [0.52, 6.17, 19.32], [0.48, 0.74, 19.62], [0.54, 4.17, 19.82], [3.16, 6.83, 19.98], [1.77, 2.39, 20.1], [4.41, 2.47, 20.15], [4.57, 4.65, 21.47], [1.86, 4.62, 21.54], [0.56, 0.28, 21.6], [3.14, 2.98, 21.81], [3.22, 6.32, 21.95], [3.26, 0.96, 22.39], [1.2, 2.59, 23.23], [0.32, 4.48, 23.35], [1.52, 0.5, 23.37], [3.73, 3.73, 23.63], [1.79, 5.98, 23.62], [4.52, 6.34, 23.62], [1.42, 7.24, 36.17], [-0.54, 6.78, 35.48], [1.88, 5.26, 35.47], [1.48, 0.45, 34.33], [2.19, 6.74, 34.32], [4.08, 7.24, 33.43], [1.41, 7.23, 32.25], [-0.49, 6.74, 31.38], [1.83, 5.3, 31.38], [1.5, 0.44, 30.27], [2.16, 6.75, 30.27], [4.07, 7.24, 29.41], [1.4, 7.24, 28.22], [-0.49, 6.77, 27.33], [1.83, 5.29, 27.3], [1.56, 0.41, 26.15], [2.12, 6.76, 26.23], [4.06, 7.2, 25.46], [3.75, 2.38, 36.17], [1.78, 1.93, 35.48], [4.21, 0.41, 35.47], [2.98, 2.88, 34.33], [4.51, 1.89, 34.32], [1.09, 2.38, 33.43], [3.74, 2.38, 32.25], [1.83, 1.89, 31.38], [4.16, 0.44, 31.38], [2.99, 2.87, 30.27], [4.49, 1.89, 30.27], [1.08, 2.38, 29.41], [3.74, 2.39, 28.23], [1.83, 1.89, 27.31], [4.14, 0.46, 27.35], [3.04, 2.82, 26.19], [4.47, 1.9, 26.22], [1.1, 2.4, 25.41], [-0.08, 4.81, 36.17], [3.28, 4.36, 35.48], [0.38, 2.83, 35.47], [4.47, 5.3, 34.33], [0.69, 4.31, 34.32], [2.58, 4.81, 33.43], [-0.08, 4.81, 32.25], [3.33, 4.32, 31.38], [0.33, 2.87, 31.38], [4.49, 5.3, 30.27], [0.67, 4.32, 30.27], [2.58, 4.81, 29.4], [-0.06, 4.81, 28.21], [3.35, 4.3, 27.31], [0.34, 2.89, 27.31], [4.55, 5.27, 26.22], [0.64, 4.38, 26.13], [2.62, 4.8, 25.39]], "relaxed_positions_A": [[2.78, 4.17, 7.03], [0.26, 4.27, 7.09], [3.08, 7.17, 7.16], [1.43, 2.59, 7.4], [1.54, 5.93, 7.53], [1.3, 0.49, 7.37], [-0.24, 2.27, 8.53], [4.1, 4.09, 8.66], [4.94, 0.22, 8.81], [2.44, 2.71, 9.06], [0.06, 5.82, 9.12], [2.69, 5.72, 9.24], [3.74, 0.65, 10.59], [1.09, 0.74, 10.67], [4.1, 3.64, 10.76], [1.44, 6.25, 10.9], [2.37, 2.4, 11.1], [1.44, 4.22, 11.34], [-0.31, 5.97, 12.07], [4.96, 0.51, 12.38], [-0.3, 3.96, 12.57], [2.35, 6.59, 12.68], [0.93, 2.19, 12.79], [3.59, 2.24, 12.84], [3.73, 4.42, 14.23], [1.07, 4.47, 14.28], [4.96, 0.07, 14.39], [2.3, 2.69, 14.5], [2.35, 6.15, 14.69], [2.3, 0.69, 15.0], [0.53, 2.43, 15.71], [-0.36, 4.26, 16.02], [0.53, 0.43, 16.21], [3.18, 3.06, 16.32], [0.93, 5.93, 16.42], [3.59, 5.98, 16.48], [4.56, 0.88, 17.87], [1.9, 0.94, 17.92], [-0.36, 3.81, 18.03], [2.3, 6.44, 18.14], [3.19, 2.61, 18.33], [2.3, 4.44, 18.64], [0.5, 6.16, 19.3], [0.48, 0.73, 19.64], [0.54, 4.17, 19.86], [3.15, 6.84, 19.98], [1.78, 2.37, 20.1], [4.41, 2.48, 20.15], [4.6, 4.63, 21.53], [1.93, 4.63, 21.46], [0.57, 0.25, 21.59], [3.12, 2.98, 21.8], [3.22, 6.29, 21.94], [3.26, 0.95, 22.4], [1.15, 2.58, 23.21], [0.25, 4.45, 23.52], [1.51, 0.5, 23.38], [3.61, 3.81, 23.65], [1.76, 5.95, 23.6], [4.5, 6.38, 23.65], [1.39, 7.24, 36.18], [-0.58, 6.79, 35.49], [1.85, 5.26, 35.48], [1.45, 0.46, 34.33], [2.15, 6.74, 34.33], [4.04, 7.24, 33.44], [1.38, 7.24, 32.26], [-0.53, 6.75, 31.39], [1.8, 5.3, 31.39], [1.46, 0.45, 30.28], [2.13, 6.75, 30.28], [4.04, 7.24, 29.42], [1.37, 7.23, 28.23], [-0.53, 6.77, 27.33], [1.8, 5.28, 27.32], [1.55, 0.43, 26.16], [2.09, 6.74, 26.24], [4.0, 7.21, 25.46], [3.71, 2.39, 36.18], [1.75, 1.93, 35.49], [4.17, 0.41, 35.48], [2.94, 2.88, 34.33], [4.48, 1.89, 34.33], [1.05, 2.39, 33.44], [3.71, 2.39, 32.26], [1.8, 1.9, 31.39], [4.12, 0.45, 31.39], [2.96, 2.87, 30.28], [4.46, 1.9, 30.28], [1.05, 2.39, 29.41], [3.71, 2.39, 28.24], [1.8, 1.9, 27.31], [4.11, 0.47, 27.37], [3.0, 2.81, 26.18], [4.43, 1.91, 26.2], [1.06, 2.42, 25.4], [-0.11, 4.81, 36.18], [3.25, 4.36, 35.49], [0.35, 2.84, 35.48], [4.44, 5.31, 34.33], [0.66, 4.32, 34.33], [2.55, 4.81, 33.44], [-0.12, 4.81, 32.26], [3.29, 4.32, 31.39], [0.3, 2.87, 31.39], [4.45, 5.3, 30.28], [0.63, 4.32, 30.28], [2.54, 4.82, 29.41], [-0.11, 4.81, 28.21], [3.31, 4.3, 27.32], [0.29, 2.87, 27.32], [4.52, 5.28, 26.2], [0.59, 4.38, 26.14], [2.58, 4.81, 25.38]], "largest_force_eV_per_A": 0.047}, "run_times": ["structure search with the learned potential PET-MAD and D3 (114 atoms): 160 s on 16 vCPUs (Intel Xeon).", "r²SCAN+rVV10 potentials and edges of a bulk crystal in our DFT code (12 atoms): 6 s on 16 vCPUs (AMD EPYC).", "HSE06 band edges of a bulk crystal in our DFT code (12 atoms): 7 s on 16 vCPUs (AMD EPYC).", "r²SCAN+rVV10 relaxation of a slab in our DFT code, 3 runs (54 to 114 atoms): 29 to 222 s each on 16 vCPUs (AMD EPYC).", "r²SCAN+rVV10 single point of a slab in our DFT code, 3 runs (54 to 114 atoms): 23 to 202 s each on 16 vCPUs (AMD EPYC, Intel Xeon)."]}